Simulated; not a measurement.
{"property": "how strain changes a point defect's energies", "host": "In0.5Ga0.5As ordered in (001) planes", "formula": "InGaAs2", "defect": "As on a site of In", "symbol": "As_In", "method": "Plane-wave PAW DFT, in a supercell of 256 sites with one k-point away from Γ, Gaussian smearing of 0.01 eV and no symmetry, at 0 K and without vibrations, dispersion or spin–orbit coupling. Each charge starts from its own lowest site, structure and spin, which a search of many sites, rebonded shapes and random moves had found in r²SCAN and HSE06, without strain. HSE06 relaxed the atoms to 0.005 eV/Å without strain, and to 0.01 at each strain of the series. DD-r²SCAN and r²SCAN each moved the atoms again, without strain. Each method has its own lattice and elastic constants, and its cutoff's middle is 390 eV in HSE06, 450 eV in DD-r²SCAN and 450 eV in r²SCAN. DD-r²SCAN is a dielectric-dependent global hybrid on r²SCAN, whose 8.0% of exact exchange is the inverse of r²SCAN's optical permittivity. Each relaxed cell was searched for lower electronic states, with an open shell's net spin held. A strained one starts from the unstrained structure and magnetic order, so another form may come lower under strain. Dipoles come from the stress less the perfect supercell's, averaged over the defect's own symmetry. Charged formation energies have Kumagai and Oba's correction, with r²SCAN's static permittivity and its slope in the strain. Their dipoles take the band edge's own slope, in place of the program's estimated offset.", "known_error": "Against measurements, and as a share of their mean size, HSE06 missed the volumes of 12 dopants in Si, Ge, GaAs and diamond by 20% on average, the pressure shifts of 16 levels in Si, Ge, GaAs and InP by 19%, and the traceless dipoles of 6 defects in Si and diamond by 26%, with every clear sign right. Most of those levels' shifts are largely the band's own. No other host was checked, and so no oxide or nitride.", "definitions": "Strain and stress are positive in tension. The conventional cell's a lies along x and its b in the plane of x and y, and tensors are listed as xx, yy, zz, yz, xz and xy. The elastic dipole is minus the formation energy's slope in the strain, with the atoms' chemical potentials fixed. The relaxation volume is that energy's slope in the pressure, where 1 Å³ is 6.24 meV/GPa. It's the crystal's change of volume at a fixed number of sites. An atom's listed neighbours are only its nearest, and may leave out bonds that are over about a tenth longer. This ordered cell's [1 0 0] is zinc blende's [1 1 0]. A charged defect's values depend on where its electrons go, and have the Fermi level tied to the valence band's top unless they name the conduction band. Where a strain splits either edge, dipoles and slopes take its mean, while the series takes the highest valence state and the lowest conduction one. Under biaxial strain the crystal is a film on the named plane with a free face, and under uniaxial stress a bar along the named direction with free sides, both by linear elasticity. The values hold only for the printed form and its copies under the host's symmetry. Any form on an unlike site or along an unlike bond wasn't strained, though it can lie close in energy and have slopes of the other sign.", "notes": [], "host_crystal": {"space_group": "P-4m2", "a_b_c_Å": {"HSE06": [4.16, 4.16, 5.926], "DD-r²SCAN": [4.144, 4.144, 5.91], "r²SCAN": [4.153, 4.153, 5.922]}, "volume_per_atom_Å3": {"HSE06": 25.64, "DD-r²SCAN": 25.38, "r²SCAN": 25.54}, "bulk_modulus_GPa": {"HSE06": 64, "DD-r²SCAN": 66, "r²SCAN": 64}, "elastic_constants_in_HSE06_GPa": {"C11": 119, "C12": 24, "C13": 47, "C33": 100, "C44": 47, "C66": 25}, "band_gap_eV": {"HSE06": 0.61, "DD-r²SCAN": 0.67, "r²SCAN": 0.3}, "gap_under_pressure_meV_per_GPa": {"HSE06": 103.9, "DD-r²SCAN": 99.5, "r²SCAN": 96.0}, "dipole_to_add_per_unit_charge_for_the_conduction_band_in_HSE06_eV": [5.9, 5.9, 8.3, 0.0, 0.0, 0.0]}, "states": [{"charge": 2, "net_spin_μB": 0, "structure_in_HSE06": {"point_group_within_0.04_Å": "-42m", "in_words": "One As has 4 As at 2.49 Å, and lies on a site of In, which in the perfect crystal has 4 neighbours at a mean 2.62 Å.", "nearest_atoms_Å": ["As 0.00 0.00 0.00", "As 0.00 1.99 1.50", "As 1.99 0.00 -1.50", "As -1.99 0.00 -1.50", "As 0.00 -1.99 1.50"]}, "Bader_charges_and_volumes_in_HSE06": "As +0.04 e and 24.0 Å³; the perfect host's As -0.83 e and 31.3 Å³; the perfect host's Ga +0.83 e and 17.1 Å³; the perfect host's In +0.84 e and 22.9 Å³", "elastic_dipole_eV": {"HSE06": [1.2, 1.2, -5.5, 0.0, 0.0, 0.0], "DD-r²SCAN": [1.3, 1.3, -5.5, 0.0, 0.0, 0.0], "r²SCAN": [1.4, 1.4, -5.1, 0.0, 0.0, 0.0]}, "relaxation_volume_Å3": {"HSE06": -2.4, "DD-r²SCAN": -2.1, "r²SCAN": -1.6}, "relaxation_volume_with_the_Fermi_level_at_the_conduction_band_Å3": {"HSE06": 30.9, "DD-r²SCAN": 29.8, "r²SCAN": 29.2}, "slopes_of_the_formation_energy": {"meV_per_%_of_biaxial_strain": {"(0 0 1)": {"HSE06": -75, "DD-r²SCAN": -78, "r²SCAN": -78}}, "meV_per_%_of_strain_under_uniaxial_stress": {"[1 0 0]": {"HSE06": -37, "DD-r²SCAN": -38, "r²SCAN": -38}}}}, {"charge": 1, "net_spin_μB": 1, "structure_in_HSE06": {"point_group_within_0.04_Å": "-42m", "in_words": "One As has 4 As at 2.56 Å, and lies on a site of In, which in the perfect crystal has 4 neighbours at a mean 2.62 Å. The largest moments, in μB, are 0.15 on As, 0.14 on As, 0.14 on As and 0.14 on As.", "nearest_atoms_Å": ["As 0.00 0.00 0.00", "As 0.00 2.03 1.56", "As 2.03 0.00 -1.57", "As -2.03 0.00 -1.57", "As 0.00 -2.03 1.57"]}, "Bader_charges_and_volumes_in_HSE06": "As +0.16 e and 24.4 Å³", "elastic_dipole_eV": {"HSE06": [0.2, 0.2, -2.4, 0.0, 0.0, 0.0], "DD-r²SCAN": [0.3, 0.3, -2.3, 0.0, 0.0, 0.0], "r²SCAN": [0.4, 0.4, -2.2, 0.0, 0.0, 0.0]}, "relaxation_volume_Å3": {"HSE06": -1.5, "DD-r²SCAN": -1.2, "r²SCAN": -1.0}, "relaxation_volume_with_the_Fermi_level_at_the_conduction_band_Å3": {"HSE06": 15.1, "DD-r²SCAN": 14.7, "r²SCAN": 14.4}, "slopes_of_the_formation_energy": {"meV_per_%_of_biaxial_strain": {"(0 0 1)": {"HSE06": -28, "DD-r²SCAN": -29, "r²SCAN": -30}}, "meV_per_%_of_strain_under_uniaxial_stress": {"[1 0 0]": {"HSE06": -14, "DD-r²SCAN": -14, "r²SCAN": -15}}}}], "levels": [{"transition": "(+2/+1)", "above_the_valence_band_eV": {"HSE06": 0.39, "DD-r²SCAN": 0.32, "r²SCAN": 0.12}, "growth_of_its_distance_from_the_valence_band_meV_per_GPa": {"HSE06": 6, "DD-r²SCAN": 6, "r²SCAN": 4}, "growth_of_its_distance_from_the_conduction_band_meV_per_GPa": {"HSE06": 98, "DD-r²SCAN": 94, "r²SCAN": 92}}], "agreement_of_the_methods": "Each of the defect's volumes and slopes has 3 methods. Of the 10 that aren't close to zero, they agree on every sign, and their range is a median 6% of the largest size. They agree on the order of the charges' volumes.", "series_in_HSE06": {"hydrostatic_pressure": {"volume_change_%": [-1.5, 0.0, 1.5], "pressure_GPa": [1.0, 0.0, -0.92], "band_gap_eV": [0.708, 0.608, 0.509], "charge_+2": {"change_in_formation_energy_meV": [-16, 0, 13], "the_same_at_the_conduction_band_meV": [184, 0, -185], "mean_distance_from_As_to_its_4_nearest_As_Å": [2.483, 2.494, 2.505]}, "charge_+1": {"change_in_formation_energy_meV": [-10, 0, 8], "the_same_at_the_conduction_band_meV": [90, 0, -91], "mean_distance_from_As_to_its_4_nearest_As_Å": [2.552, 2.564, 2.577]}, "(+2/+1)_above_the_valence_band_eV": [0.397, 0.391, 0.386]}, "biaxial_strain_on_(0 0 1)": {"strain_%": [-2.0, -1.0, 0.0, 1.0, 2.0], "stress_GPa": [-2.12, -1.02, 0.0, 0.96, 1.85], "volume_change_per_unit_strain": 1.05, "band_gap_eV": [0.675, 0.645, 0.608, 0.566, 0.484], "rise_of_the_valence_top_beyond_its_mean_slope_meV": [7, 2, 0, 1, 41], "what_spin–orbit_coupling_would_add_to_that_rise_meV": [1, 0, 0, 0, -10], "charge_+2": {"change_in_formation_energy_meV": [160, 78, 0, -73, -72], "the_same_at_the_conduction_band_meV": [294, 152, 0, -157, -319], "mean_distance_from_As_to_its_4_nearest_As_Å": [2.481, 2.487, 2.494, 2.5, 2.506]}, "charge_+1": {"change_in_formation_energy_meV": [53, 27, 0, -29, -23], "the_same_at_the_conduction_band_meV": [120, 64, 0, -71, -147], "mean_distance_from_As_to_its_4_nearest_As_Å": [2.549, 2.557, 2.564, 2.572, 2.58]}, "(+2/+1)_above_the_valence_band_eV": [0.284, 0.341, 0.391, 0.435, 0.439]}, "uniaxial_stress_along_[1 0 0]": {"strain_%": [-1.0, 0.0, 1.0], "stress_GPa": [-0.99, 0.0, 0.95], "volume_change_per_unit_strain": 0.52, "band_gap_eV": [0.587, 0.608, 0.552], "rise_of_the_valence_top_beyond_its_mean_slope_meV": [39, 0, 36], "what_spin–orbit_coupling_would_add_to_that_rise_meV": [-29, 0, -25], "charge_+2": {"change_in_formation_energy_meV": [115, 0, 34], "the_same_at_the_conduction_band_meV": [73, 0, -78], "mean_distance_from_As_to_its_4_nearest_As_Å": [2.491, 2.494, 2.497]}, "charge_+1": {"change_in_formation_energy_meV": [50, 0, 19], "the_same_at_the_conduction_band_meV": [29, 0, -37], "mean_distance_from_As_to_its_4_nearest_As_Å": [2.561, 2.564, 2.568]}, "(+2/+1)_above_the_valence_band_eV": [0.327, 0.391, 0.376]}}, "run_times": ["HSE06 relaxation and search for lower states of the perfect supercell, in the DFT code (256 atoms): 104 s on one H200.", "HSE06 relaxation and search for lower states, in the DFT code, 2 runs (256 atoms): 116 to 135 s each on one H200.", "HSE06 relaxations and searches for lower states under strain of the perfect supercell, in the DFT code, 3 runs (256 atoms): 194 to 353 s each on one H200.", "HSE06 relaxations and searches for lower states under strain, in the DFT code, 2 runs (256 atoms): 752 to 807 s each on one H200.", "DD-r²SCAN relaxation and search for lower states of the perfect supercell, in the DFT code (256 atoms): 133 s on one H200.", "DD-r²SCAN relaxation and search for lower states, in the DFT code, 2 runs (256 atoms): 136 to 153 s each on one H200.", "r²SCAN relaxation and search for lower states of the perfect supercell, in the DFT code (256 atoms): 312 s on 32 vCPUs (AMD EPYC).", "r²SCAN relaxation and search for lower states, in the DFT code, 2 runs (256 atoms): 590 to 990 s each on 32 vCPUs (AMD EPYC)."]}